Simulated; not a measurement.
{"reaction": "MoOCl4 + Si(OH)(CH3)(OSiH3)2 → Mo(OSi(CH3)(OSiH3)2)(OH)Cl4", "site": "Si(OH)(CH3)(OSiH3)2 stands for a silanol beside a methyl. The surface is a low-k SiOCH.", "what": "Addition across Mo=O. It breaks H–O, and makes Mo–O and H–O.", "about": "In area-selective deposition, unwanted growth often starts at a few sites or flaws of the surface that should stay bare. This is one first reaction at such a site, of a precursor, a fragment of one, an inhibitor, a co-reactant or a by-product. The second reactant is a small molecule that stands for one site of a surface, and its other groups only cap the bonds that would go on into the solid. It's free in the gas, so it lacks the solid's stiffness, crowding and neighbouring sites, and a cap that bends round and binds can set a value or a trend. Each molecule is taken as a monomer, though some dimerise, as many of Al's do. The entropies and rates are those of two free molecules, so they don't give a chance of sticking to a surface. The reaction was listed by rule, so the same pair may react faster in another way, and its molecules may never have been made. A complex may be held by a cap, and needn't be the lowest. Formulas show which atoms were joined at the start, and no multiple bonds.", "method": {"program": "PySCF 2.15.1, in Gaussian basis sets with density fitting. Elements beyond Kr have scalar-relativistic core potentials, and lighter ones no relativity.", "search": "The learned potential OrbMol-v2 searched each molecule's shapes, conformers and spins. It sought the path from random guesses with the bonds half made, and by drawing the free molecules together, and followed each saddle down on both sides. Isomers of one complex are taken to interconvert freely.", "structures": "The lowest few forms of each molecule and the lowest path's saddles were relaxed in ωB97X-D3(BJ), in def2-TZVP with def2-SVP on C and H. So were that path's intermediates, and the reactants' complex and the deepest one where the potential binds them by over 34 kJ/mol, in one whole spin. That functional also gave the harmonic vibrations (by finite differences), the dipoles, the Mayer bond orders and the Hirshfeld charges, whose free atoms are spherical, spin-restricted Hartree–Fock ones. A structure that is marked as repeated is ωB97X-V's instead, as are its vibrations.", "energies": "Single points on those structures in def2-TZVPD, with no counterpoise correction. ωB97M-V is the main method, and each molecule has the spin that is lowest in it. Open shells are unrestricted, and so is a singlet saddle, pair's complex or molecule with a partly filled d shell, where ωB97X-D3(BJ) finds that lower. Those states were tested for stability only in that functional, from which the others start. The d⁰ molecules of Cr, Ru and Os were tested too, unless a doubt says otherwise, but are taken as open shells only where all four functionals prefer that by 8 kJ/mol or more, since exact exchange favours it. Other singlet molecules are restricted and untested. r²SCAN has no exact exchange, and usually puts barriers too low. Spin–orbit coupling is left out, but for the levels of free O, OH and halogen atoms, which are from separate first-order PBE0 runs in our DFT code.", "thermal_terms": "Ideal gases at 1 bar, of rigid rotors with unscaled harmonic vibrations, each in one conformer. The entropy of modes under about 100 cm⁻¹ is damped by Grimme's formula. All the methods share these terms.", "rates": "Transition-state theory from the free reactants over each saddle, with Eckart's tunnelling. That is in series with their meeting, as hard spheres 5 Å across, and with the products' parting, by detailed balance with such a meeting (or for a single product, with its falling apart at kT/h). They're forward rates, in the limit of high pressure, with any complex in a steady state. An error of 10 kJ/mol changes one eightfold at 300 °C. The shared entropies' error can be tenfold too, and isn't in the spread."}, "known_errors": ["Against measurements on small molecules, ωB97M-V missed three of our five marks. Its reaction enthalpies are off by 7 kJ/mol on average (8%) in 27 cases with no transition metal, which passed, and by 20 (24%) in 14 with one, which missed. Its 16 rates of abstraction are off threefold on average, which passed. Its 12 other rates are off twentyfold, and their changes between like cases by 106%, which missed. The worst are its only two of transition metals: Ti(NMe2)4 with NH3 is ten million times too slow, for no known reason, and Fe(CO)4 with H2, which changes spin, 20,000 times too fast. Its 20 activation energies are off by 7 kJ/mol (42%), which missed. In that order CCSD(T), which lacks that Ti case, is off by 6%, 16%, elevenfold, eightfold and 21%. Four more cases have no calculated rate. Nearly all the rates are of silanes and germanes, and none is of Mo, W, Ru, Rh or Ir, nor of an exchange between centres, a silylation, an addition to an oxo or a transfer of O.", "In 47 random cases with a rate, most of them small, a separate search from other random starts gave one over ten times higher in 1 (2%), by 300,000 times, and over ten times lower in 2.", "DFT refines only the potential's lowest saddle for a stage, unless that fails. ", "No site's model was checked against a measurement on a surface. So a small difference between two sites may be chance."], "molecules": {"MoOCl4": {"spin": "singlet", "charges_e": ["Mo +0.82"], "dipole_D": 0.01, "symmetry_number": 4}, "Si(OH)(CH3)(OSiH3)2": {"spin": "singlet", "reacting_bonds": ["H–O 0.96 Å, order 0.93"], "dipole_D": 0.54, "symmetry_number": 1}, "Mo(OSi(CH3)(OSiH3)2)(OH)Cl4": {"search": "This form is from a further search, which made its ligands change places. It's 10 kJ/mol under the first search's in ωB97M-V, from which the path was sought.", "spin": "singlet", "reacting_bonds": ["Mo–O 1.78 Å, order 1.18", "H–O 0.97 Å, order 0.92"], "charges_e": ["Mo +0.85"], "dipole_D": 1.34, "symmetry_number": 1}}, "the_parted_bond_in_the_product": "H–O 4.11 Å, order 0.00", "reaction_enthalpy_at_298_K_kJ_mol": {"ωB97M-V": 21.0, "PW6B95-D3(BJ)": 1.6, "PBE0-D3(BJ)": 7.0, "r²SCAN-D4": -3.3, "range": "24.3 kJ/mol, 295% of their mean size", "signs": "differ"}, "of_which_zero_point_kJ_mol": 5.9, "reaction_entropy_at_298_K_J_mol_K": -205.1, "ωB97M-V_reaction_free_energy_at_1_bar_kJ_mol": {"100 °C": 97.9, "200 °C": 118.7, "300 °C": 139.4, "400 °C": 159.9}, "paths": [{"whole_spin": "singlet", "tries": 200, "path": "The lowest found. A lower one may exist.", "stages": [{"repeated": "So it was repeated in ωB97X-V, which gave any structure and vibrations here.", "saddle_between": "the reactants' complex and the product, by descents on the potential, whose saddle is like this one", "imaginary_mode_cm-1": "1148i", "enthalpy_over_the_free_reactants_at_298_K_kJ_mol": {"ωB97M-V": 94.5, "PW6B95-D3(BJ)": 76.8, "PBE0-D3(BJ)": 77.6, "r²SCAN-D4": 64.0, "range": "30.5 kJ/mol, 39% of their mean size", "signs": "agree"}, "of_which_zero_point_kJ_mol": -5.1, "entropy_at_298_K_J_mol_K": -206.8, "parting": ["H–O 1.35 Å, order 0.27"], "forming": ["Mo–O 2.06 Å, order 0.63", "H–O 1.11 Å, order 0.61"], "charge_on_the_first_reactants_atoms_e": 0.09, "structure_Å": "Mo 0.00 0.00 0.00; Cl 0.49 1.91 1.15; Cl 2.26 -0.45 0.14; Cl -0.10 -1.82 -1.38; Cl -0.38 1.27 -1.81; O -1.63 -0.16 0.64; C -0.32 -3.13 3.71; H 0.20 -3.88 4.33; H -1.13 -3.64 3.17; H -0.77 -2.39 4.39; Si 0.86 -2.34 2.54; O 0.01 -1.19 1.68; H -1.27 -0.82 1.47; O 2.06 -1.61 3.36; Si 3.23 -0.49 3.58; H 4.40 -0.79 2.71; H 3.65 -0.55 5.00; H 2.71 0.87 3.27; O 1.45 -3.44 1.51; Si 2.74 -3.98 0.65; H 2.51 -3.76 -0.80; H 3.98 -3.27 1.08; H 2.89 -5.43 0.91"}]}], "rates": {"°C": [100, 200, 300, 400], "log10_rate_constant_cm3_per_molecule_and_s": {"ωB97M-V": [-30.1, -27.4, -25.5, -24.2], "PW6B95-D3(BJ)": [-27.6, -25.4, -23.9, -22.8], "PBE0-D3(BJ)": [-27.7, -25.5, -24.0, -22.9], "r²SCAN-D4": [-25.8, -24.0, -22.8, -21.9], "range": [4.3, 3.4, 2.7, 2.3]}, "ωB97M-V_log10_chance_per_collision": [-20.5, -17.8, -16.0, -14.7], "ωB97M-V_limited_at_300_°C_by": "a saddle", "ωB97M-V_tunnelling_factor_at_the_highest_saddle": [2.6, 1.8, 1.5, 1.3]}, "run_times": ["search over shapes, conformers and spins, with the learned potential OrbMol-v2, 3 runs (6 to 23 atoms): 31 to 246 s each on 4 vCPUs (AMD EPYC).", "ωB97X-D3(BJ) relaxations and vibrations, and single points in four functionals, in PySCF, 2 runs (6 to 17 atoms): 326 to 1,464 s each on 8 vCPUs (AMD EPYC).", "ωB97X-D3(BJ) relaxations and vibrations, and single points in four functionals, in PySCF, 2 runs (23 atoms): 5,594 to 5,874 s each on 32 vCPUs (AMD EPYC).", "search for a reaction's path, with the learned potential OrbMol-v2, 2 runs (23 atoms): 587 to 789 s each on 16 vCPUs (AMD EPYC, Intel Xeon).", "ωB97X-D3(BJ) saddle search and vibrations, and single points in four functionals, in PySCF (23 atoms): 4,577 s on 32 vCPUs (AMD EPYC).", "ωB97X-V saddle search and vibrations, and single points in four functionals, in PySCF (23 atoms): 5,508 s on 32 vCPUs (Intel Xeon).", "search for forms with the ligands in other places, with the learned potential OrbMol-v2 (23 atoms): 101 s on 4 vCPUs (AMD EPYC)."]}